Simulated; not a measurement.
{"material": "P6₃/mmc Ta₂AlC(0001) on F-43m SiC(111)B", "family": "metals on semiconductors and insulators", "design": {"substrate": "SiC", "film": "Ta2AlC", "fit": 1}, "method": "One abrupt interface between two stoichiometric slabs in vacuum, at 0 K, with the film strained to the substrate. Indices are on the axes of each space group's standard setting. Each crystal was relaxed beforehand in r²SCAN+rVV10 in VASP. The learned potential PET-MAD ranked its faces and endings, and with D3 chose the arrangement, and but for magnetic metals and some other magnets set the film's thinning and inner displacements and each slab's far face, which DFT holds as they are. r²SCAN+rVV10 in our DFT code (PAW, 480 eV, dipole correction) relaxed up to 6 Å on each side of the interface, and the same atoms of each slab alone, for up to three pairs of endings. The values are those of the pair with the highest work of separation less the cost of its two cuts, which is the potential's less what the bare slabs gain in DFT. Band edges are those of the unstrained bulk crystals in HSE06, plus any spin–orbit shift from r²SCAN in VASP, lined up by the atoms' potentials in each slab's middle, and followed to the interface along any field there.", "check_against_measurements": {"summary": "The barriers were compared with published measurements on 249 pairs, whatever face was measured and with a pair's two barriers related by its measured gap, and were 0.45 eV off for electrons and 0.53 for holes (root mean square), with the largest misses on wide gaps. Their differences between two substrates under one metal beat predicting none, though for electrons only narrowly without the gaps of over 5 eV, but those between two metals on one substrate didn't: they were 0.44 eV off against 0.38, though 70% of those measured at 0.2 eV or more had the right sign. The works were compared with those of 62 pairs, mostly from liquid drops on ceramics or glass and then raised by 28% (the median by which the solid metals' calculated surface energies exceed their liquids' measured surface tensions), and were 0.76 J/m² too high on average, most of all on nitrides, SiC and diamond, and their differences were worse than predicting none (1.04 against 0.54 J/m²). The dipole is unchecked. Where two metals' barriers were calculated to differ by 0.65 eV or more, the measured difference was typically a third of that, so a ranking of metals is the calculation's, and may not hold in real contacts. The 25 electron barriers that were calculated at 0.6 eV or less, with 1.5 eV or more for holes, were 0.5 eV too low on average. About a fifth of the library was added after this comparison: most of its magnets, ordered alloys and semimetals, every crystal of over 24 atoms, and those with Pr, Nd or a noble gas. Eleven electron barriers with those metals, seven of them Cr's, were then 0.77 eV off, or 0.43 without Cr on BN, which was 2.2 eV too low. Three more were stopped unfinished.", "properties": {"electron barrier": {"bar": "missed, with an error in a change of substrate of 0.63 eV, against a bar of 0.40 and 1.31 for predicting no change", "least_change_taken_as_resolved": "0.65 eV"}, "hole barrier": {"bar": "missed, with an error in a change of substrate of 0.80 eV, against a bar of 0.40 and 1.71 for predicting no change", "least_change_taken_as_resolved": "0.8 eV"}}, "failed": {"a barrier's change between two metals on one substrate": "an error of 0.44 eV, against a bar of 0.40 and 0.38 for predicting no change", "work of separation": "an error in a change of 1.04 J/m², against a bar of 0.45 and 0.54 for predicting no change"}}, "known_limit": "Against measurements of liquid metals on crystals with a gap, this method's works of separation did worse than predicting no change. They are those of ideal, clean faces, and can be many times the measured ones, above all on diamond, SiC and nitrides. Our DFT code often warns that a k-mesh, which is shifted off Γ, lacks the crystal's symmetry. For 107 bulk crystals with that warning, the HSE06 gaps were within 0.1 eV of VASP's. Its effect on the slabs is untested.", "warnings": ["Nothing tests how far the two crystals would react in time, or whether this interface could be grown. Other faces, endings or oxygen contents can give very different values."], "caution": "Some of these results are doubtful; see the notes after them.", "substrate": {"formula": "SiC", "space_group": "F-43m", "lattice_lengths_A": [4.35, 4.35, 4.35], "face": "(111)B", "cells_in_the_ending": 4, "outer_planes_before_relaxing": "C₃, Si₄ at 0.6 Å, C₄ at 2.5 Å", "on_the_relaxed_bare_face": "each element's outermost atom lies at a depth of 0.0 Å for C and 0.5 Å for Si", "hse06_gap_eV": 2.22, "r2scan_rvv10_gap_without_spin_orbit_coupling_eV": 1.68, "spin_orbit_coupling_included": false, "bare_ionisation_energy_eV": 7.67, "bare_electron_affinity_eV": 5.44}, "film": {"formula": "Ta2AlC", "space_group": "P6_3/mmc", "lattice_lengths_A": [3.068, 3.068, 13.912], "face": "(0001)", "cells_in_the_ending": 1, "outer_planes_before_relaxing": "Ta, C at 1.3 Å, Ta at 2.5 Å", "on_the_relaxed_bare_face": "each element's outermost atom lies at a depth of 0.0 Å for Ta, 1.2 Å for C and 4.7 Å for Al", "note": "The lattice lengths are the unstrained crystal's, and the bare levels the strained film's.", "bare_work_function_eV": 5.14}, "fit": "4 cells of Ta₂AlC(0001) on 4 of SiC(111)B, with [2-1-10] along [10-1], in 32.8 Å² and 104 atoms; the film is strained by +0.3% and +0.3% in the plane and +0.2% along its normal", "values": {"electron_barrier_eV": 0.22, "hole_barrier_eV": 2.0, "work_of_separation_J_per_m2": 5.6, "shortest_distance_across_A": 2.36, "interface_dipole_eV": -0.52}, "standard_errors": {"electron_barrier_eV": 0.06, "hole_barrier_eV": 0.06, "interface_dipole_eV": 0.06}, "definitions": {"electron_barrier_eV": "The substrate's conduction edge less the Fermi level.", "hole_barrier_eV": "The Fermi level less the substrate's valence edge.", "work_of_separation_J_per_m2": "The energy to part the interface into two relaxed slabs, with the film still strained.", "shortest_distance_across_A": "The shortest distance between an atom of the substrate and one of the film.", "interface_dipole_eV": "How far joining raises the film's levels against the substrate's, from where a common vacuum level puts them.", "standard_errors": "Rough allowances for tied endings, a field in a slab, charge in r²SCAN's bands or a semimetal's gap on the k-mesh. They aren't statistical, and leave out the method's own error."}, "search": ["the learned potential PET-MAD, with D3's dispersion, relaxed 64 placings of 4 pairs of endings, and has a work of separation of 5.90 J/m² for this one", "SiC(111)B is made neutral by a partly filled outer plane, and ends, before relaxing and in 4 cells of its face, in C₃, Si₄ at 0.6 Å, C₄ at 2.5 Å", "Ta₂AlC ends, before relaxing and in one cell of its face, in Ta, C at 1.3 Å, Ta at 2.5 Å"], "other_endings": [], "bonding": "shortest distance across 2.36 Å (Ta–C, the film's atom first); contacts within 1.17 times their covalent radii and 0.7 Å of both atoms' shortest: Ta–C 27.5 per nm² at 2.36–2.43 Å, Ta–Si 36.6 per nm² at 2.72–2.89 Å", "structure": {"cell_A": [[6.152, 0.0, 0.0], [-3.076, 5.328, 0.0], [0.0, 0.0, 48.0]], "symbols": "C Si Si Si Si C C C C Si Si Si Si C C C C Si Si Si Si C C C C Si Si Si Si C C C C Si Si Si Si C C C C Si Si Si Si C C C C Si Si Si Si C C C C Si Si Si Si C C C C Si Si Si Si C C C Al Ta C Ta Al Ta C Ta Al Ta C Ta Al Ta C Ta Al Ta C Ta Al Ta C Ta Al Ta C Ta Al Ta C Ta", "substrate_atoms": 72, "positions_from_the_learned_potential_A": [[3.08, 1.78, 6.58], [0.0, 3.55, 7.23], [1.6, 0.92, 7.48], [3.08, 3.48, 7.47], [4.56, 0.92, 7.48], [3.08, 1.78, 8.29], [1.52, 4.43, 7.93], [0.0, 1.79, 7.93], [-1.52, 4.43, 7.93], [1.53, 4.44, 9.91], [3.08, 1.77, 10.07], [-1.53, 4.44, 9.91], [0.0, 1.78, 9.91], [-1.52, 2.67, 10.56], [3.08, 5.33, 10.51], [1.52, 2.67, 10.56], [-0.0, 5.31, 10.56], [0.0, -0.0, 12.45], [-1.54, 2.66, 12.45], [3.08, -0.0, 12.45], [1.54, 2.66, 12.45], [-0.0, 3.55, 13.08], [1.54, 0.89, 13.08], [3.08, 3.55, 13.08], [4.61, 0.89, 13.08], [1.54, 0.89, 14.96], [0.0, 3.55, 14.96], [4.61, 0.89, 14.96], [3.08, 3.55, 14.96], [1.54, 4.44, 15.59], [3.08, 1.78, 15.59], [-1.54, 4.44, 15.59], [0.0, 1.78, 15.59], [3.08, 1.78, 17.47], [1.54, 4.44, 17.47], [-0.0, 1.78, 17.47], [-1.54, 4.44, 17.47], [0.0, -0.0, 18.1], [-1.54, 2.66, 18.1], [3.08, -0.0, 18.1], [1.54, 2.66, 18.1], [-1.54, 2.66, 19.98], [-3.08, 5.33, 19.98], [1.54, 2.66, 19.98], [-0.0, 5.33, 19.98], [1.54, 0.89, 20.61], [0.0, 3.55, 20.61], [4.61, 0.89, 20.61], [3.08, 3.55, 20.61], [-0.0, 3.55, 22.49], [1.54, 0.89, 22.49], [3.08, 3.55, 22.49], [4.61, 0.89, 22.49], [3.08, 1.78, 23.15], [1.54, 4.44, 23.12], [-0.0, 1.78, 23.12], [-1.54, 4.44, 23.12], [1.53, 4.44, 24.98], [3.08, 1.77, 25.03], [-1.54, 4.44, 24.98], [-0.0, 1.78, 24.98], [-1.52, 2.68, 25.64], [3.08, 5.33, 25.58], [1.52, 2.68, 25.64], [-0.0, 5.3, 25.64], [-0.0, 0.0, 27.41], [-1.49, 2.7, 27.51], [-0.0, 5.27, 27.51], [1.49, 2.7, 27.51], [1.53, 0.89, 28.09], [3.08, 3.56, 28.09], [4.62, 0.89, 28.09], [1.53, 2.66, 41.42], [-0.01, 1.78, 39.19], [-0.01, 3.55, 37.94], [1.53, 2.67, 36.68], [-0.01, 1.78, 34.45], [1.52, 2.68, 32.27], [-0.0, 3.56, 30.95], [-0.0, 1.79, 29.67], [4.6, 2.66, 41.42], [3.06, 1.78, 39.19], [3.07, 3.55, 37.94], [4.6, 2.67, 36.68], [3.07, 1.78, 34.45], [-1.53, 2.68, 32.27], [3.07, 3.54, 31.01], [3.07, 1.78, 29.73], [-0.01, 5.32, 41.42], [-1.55, 4.44, 39.19], [1.53, 0.89, 37.94], [3.07, 0.0, 36.68], [-1.55, 4.44, 34.45], [-0.01, 5.32, 32.27], [1.54, 0.9, 31.01], [-1.53, 4.44, 29.68], [3.07, 5.32, 41.42], [1.53, 4.44, 39.19], [4.6, 0.89, 37.94], [6.14, 0.0, 36.68], [1.53, 4.44, 34.45], [6.15, 0.01, 32.23], [4.6, 0.9, 31.01], [1.53, 4.44, 29.68]], "relaxed_positions_A": [[3.08, 1.78, 6.58], [0.0, 3.55, 7.23], [1.6, 0.92, 7.48], [3.08, 3.48, 7.47], [4.56, 0.92, 7.48], [3.08, 1.78, 8.29], [1.52, 4.43, 7.93], [0.0, 1.79, 7.93], [-1.52, 4.43, 7.93], [1.53, 4.44, 9.91], [3.08, 1.77, 10.07], [-1.53, 4.44, 9.91], [0.0, 1.78, 9.91], [-1.52, 2.67, 10.56], [3.08, 5.33, 10.51], [1.52, 2.67, 10.56], [-0.0, 5.31, 10.56], [0.0, 0.0, 12.45], [-1.54, 2.66, 12.45], [3.08, 0.0, 12.45], [1.54, 2.66, 12.45], [0.0, 3.55, 13.08], [1.54, 0.89, 13.08], [3.08, 3.55, 13.08], [4.61, 0.89, 13.08], [1.54, 0.89, 14.96], [0.0, 3.55, 14.96], [4.61, 0.89, 14.96], [3.08, 3.55, 14.96], [1.54, 4.44, 15.59], [3.08, 1.78, 15.59], [-1.54, 4.44, 15.59], [0.0, 1.78, 15.59], [3.08, 1.78, 17.47], [1.54, 4.44, 17.47], [0.0, 1.78, 17.47], [-1.54, 4.44, 17.47], [0.0, 0.0, 18.1], [-1.54, 2.66, 18.1], [3.08, 0.0, 18.1], [1.54, 2.66, 18.1], [-1.54, 2.66, 19.98], [-3.08, 5.33, 19.98], [1.54, 2.66, 19.98], [0.0, 5.33, 19.98], [1.54, 0.89, 20.61], [0.0, 3.55, 20.61], [4.61, 0.89, 20.61], [3.08, 3.55, 20.61], [0.0, 3.55, 22.49], [1.54, 0.89, 22.49], [3.08, 3.55, 22.49], [4.61, 0.89, 22.49], [3.08, 1.78, 23.15], [1.53, 4.44, 23.11], [-0.0, 1.78, 23.11], [-1.54, 4.44, 23.12], [1.53, 4.44, 24.99], [3.08, 1.78, 25.06], [-1.53, 4.44, 24.99], [-0.0, 1.79, 24.99], [-1.52, 2.68, 25.65], [3.07, 5.33, 25.56], [1.52, 2.68, 25.65], [-0.0, 5.31, 25.65], [-0.0, 0.0, 27.4], [-1.46, 2.72, 27.56], [-0.01, 5.23, 27.56], [1.45, 2.71, 27.56], [1.51, 0.88, 28.1], [3.07, 3.58, 28.1], [4.64, 0.88, 28.1], [1.53, 2.67, 41.4], [-0.01, 1.78, 39.18], [-0.01, 3.56, 37.93], [1.53, 2.67, 36.67], [-0.01, 1.78, 34.44], [1.51, 2.68, 32.24], [-0.01, 3.56, 30.93], [-0.01, 1.79, 29.67], [4.6, 2.67, 41.4], [3.06, 1.78, 39.18], [3.06, 3.56, 37.93], [4.6, 2.67, 36.67], [3.06, 1.78, 34.44], [-1.55, 2.68, 32.24], [3.06, 3.52, 30.99], [3.07, 1.78, 29.73], [-0.01, 5.33, 41.4], [-1.55, 4.45, 39.18], [1.53, 0.9, 37.93], [3.06, 0.01, 36.67], [-1.55, 4.45, 34.44], [-0.02, 5.33, 32.24], [1.56, 0.92, 30.99], [-1.54, 4.44, 29.66], [3.06, 5.33, 41.4], [1.52, 4.45, 39.18], [4.6, 0.9, 37.93], [6.14, 0.01, 36.67], [1.53, 4.45, 34.44], [6.14, 0.01, 32.18], [4.58, 0.91, 30.99], [1.52, 4.44, 29.67]], "largest_force_eV_per_A": 0.014}, "notes_on_the_results": {"warnings": ["The slab of SiC carries a field, by which its levels are put 0.41 eV higher at the interface than in its middle. The values are less sure for that.", "Alone, the slab of SiC has states deep in its gap, as a face that isn't fully reconstructed does. Its bare levels, the dipole and the work may therefore be far from a real surface's, and so may the line-up where the crystals hardly bond."]}, "run_times": ["structure search with the learned potential PET-MAD and D3 (104 atoms): 296 s on 16 vCPUs (AMD EPYC).", "r²SCAN+rVV10 potentials and edges of a bulk crystal in our DFT code (2 atoms): 6 s on 16 vCPUs (Intel Xeon).", "HSE06 band edges of a bulk crystal in our DFT code (2 atoms): 8 s on 16 vCPUs (Intel Xeon).", "r²SCAN+rVV10 relaxation of a slab in our DFT code, 3 runs (32 to 104 atoms): 69 to 674 s each on 16 vCPUs (AMD EPYC, Intel Xeon).", "r²SCAN+rVV10 single point of a slab in our DFT code, 3 runs (32 to 104 atoms): 37 to 226 s each on 16 vCPUs (AMD EPYC, Intel Xeon)."]}